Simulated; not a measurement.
{"title": "Ordered monolayers of R–SH (R = dodecyl) on bare W(110)", "method": "Plane-wave PAW DFT in VASP 6.6.1, at 0 K with no vibrations. rev-vdW-DF2 relaxed the structures, and r²SCAN+rVV10, optB88-vdW and BEEF-vdW are single points on those. The three vdW-DFs use VASP's recommended PAW datasets at 500 eV, and r²SCAN+rVV10 harder ones at 600 eV. The single points have real-space projectors, a dipole correction and on a metal a finer mesh of k-points than the relaxations. Smearing is Gaussian, of 0.15 eV on a metal and otherwise 0.03, and energies are extrapolated to none. At each density, rigid molecules with extended chains were packed from random starts, the learned potential PET-MAD-S with D3 relaxed and varied the best of those, and DFT relaxed the lowest few. The free molecule is the lowest of up to four conformers, with its chain extended.", "known_errors": "This kind of calculation missed our marks against measured monolayers, each of which was compared at its measured density, or else at the one with the lowest energy per molecule. For 33 layers the change of work function was off by 0.5 to 0.6 eV (69 to 87%, by the functional), mostly too negative, which is about as poor as guessing one value. Only 8 of those were measured from a clean face, and there rev-vdW-DF2 was off by 0.4 eV (56%). The tilts of 22 were off by 23° (109%), mostly too large. The thicknesses of 13 were off by 18%, and the densities of 18 by 19%, both mostly too small. The energies are unchecked. A second, harder search of 55 random layers found a packing over 0.1 eV lower for 3 of them, by up to 0.3 eV (16%). It moved their changes of work function, which depend strongly on the packing, by about 0.14 eV (12%) on average, and by up to 1.6 eV. Finer k-points moved 16 layers' energies by at most 0.02 eV (0.3% on average). The layer is a perfect crystal with at most three molecules in its cell, on a flat face. So small a cell can space the heads unevenly, which overstates a layer's crowding. A real layer has disordered chains, domains and pinholes, and may rebuild the face, as thiolates do on Cu, Ag and Au by binding adatoms. The search started from the stated form of the head, with acidic protons free to move, so another form may be lower. No barrier to forming the layer, or to its falling apart, was calculated. The energies leave out the entropy that a gas loses on binding, and any solvent, so they don't by themselves say which density forms. ", "face": {"name": "bare W(110)", "made": "The slab was cut from the bulk crystal, with 4 atomic layers. The lowest 2 are held at the bulk's places. It keeps the lattice constants of r²SCAN+rVV10, and was relaxed again in each layer's own cell."}, "molecule": {"formula": "C₁₂H₂₆S", "smiles": "SCCCCCCCCCCCC", "R": "dodecyl"}, "equation": "R–SH → RS* + ½ H₂", "notation": "* marks what is on the face, and a negative energy is downhill from the clean face and the gas. A tilt is from the face's normal, and the thickness runs from the clean face's highest atom to each molecule's highest, both other than H, and is averaged over the cell's molecules. The change of work function is that of the vacuum level over the face, against that under the slab.", "layers": [{"molecules_per_nm²": 4.72, "area_per_molecule_Å²": 21.2, "molecules_in_the_cell": 1, "k_points": "9×10", "energy_of_the_equation_per_molecule_eV": {"rev-vdW-DF2": -3.35, "r²SCAN+rVV10": -3.54, "optB88-vdW": -3.65, "BEEF-vdW": -2.86}, "energy_per_area_in_rev-vdW-DF2_eV_per_nm²": -15.8, "change_of_work_function_eV": {"rev-vdW-DF2": -2.28, "r²SCAN+rVV10": -2.4, "optB88-vdW": -2.23, "BEEF-vdW": -2.16}, "work_function_of_the_clean_slab_eV": {"rev-vdW-DF2": 5.07, "r²SCAN+rVV10": 5.02, "optB88-vdW": 5.07, "BEEF-vdW": 5.07}, "tilt_of_each_tail_degrees": [34], "thickness_Å": 14.8, "gauche_bonds_within_the_cell's_tails": 0, "each_molecule's_bonds_to_the_face_Å": ["S–W 2.43, S–W 2.48, S–W 2.51, S–W 3.23"], "packings_relaxed_with_the_potential": 55, "DFT's_other_packings_above_it_eV_per_molecule": [0.06, 0.08]}, {"molecules_per_nm²": 4.04, "area_per_molecule_Å²": 24.7, "molecules_in_the_cell": 2, "k_points": "5×8", "energy_of_the_equation_per_molecule_eV": {"rev-vdW-DF2": -3.34, "r²SCAN+rVV10": -3.54, "optB88-vdW": -3.65, "BEEF-vdW": -2.8}, "energy_per_area_in_rev-vdW-DF2_eV_per_nm²": -13.5, "change_of_work_function_eV": {"rev-vdW-DF2": -2.07, "r²SCAN+rVV10": -2.19, "optB88-vdW": -2.03, "BEEF-vdW": -1.97}, "work_function_of_the_clean_slab_eV": {"rev-vdW-DF2": 5.07, "r²SCAN+rVV10": 5.02, "optB88-vdW": 5.07, "BEEF-vdW": 5.07}, "tilt_of_each_tail_degrees": [47, 46], "thickness_Å": 12.8, "gauche_bonds_within_the_cell's_tails": 0, "each_molecule's_bonds_to_the_face_Å": ["S–W 2.47, S–W 2.50, S–W 2.50", "S–W 2.41, S–W 2.48, S–W 2.53"], "packings_relaxed_with_the_potential": 78, "DFT's_other_packings_above_it_eV_per_molecule": [0.03, 0.1]}, {"molecules_per_nm²": 3.54, "area_per_molecule_Å²": 28.3, "molecules_in_the_cell": 1, "k_points": "7×9", "energy_of_the_equation_per_molecule_eV": {"rev-vdW-DF2": -3.36, "r²SCAN+rVV10": -3.51, "optB88-vdW": -3.65, "BEEF-vdW": -2.96}, "energy_per_area_in_rev-vdW-DF2_eV_per_nm²": -11.9, "change_of_work_function_eV": {"rev-vdW-DF2": -1.76, "r²SCAN+rVV10": -1.88, "optB88-vdW": -1.73, "BEEF-vdW": -1.67}, "work_function_of_the_clean_slab_eV": {"rev-vdW-DF2": 5.06, "r²SCAN+rVV10": 5.02, "optB88-vdW": 5.06, "BEEF-vdW": 5.05}, "tilt_of_each_tail_degrees": [50], "thickness_Å": 12.1, "gauche_bonds_within_the_cell's_tails": 0, "each_molecule's_bonds_to_the_face_Å": ["S–W 2.47, S–W 2.48, S–W 2.51"], "packings_relaxed_with_the_potential": 71, "DFT's_other_packings_above_it_eV_per_molecule": [0.04, 0.08]}], "between_the_densities": {"molecules_per_nm²_with_the_lowest_energy_per_molecule": {"rev-vdW-DF2": 3.54, "r²SCAN+rVV10": 4.04, "optB88-vdW": 4.72, "BEEF-vdW": 3.54}, "one_density_is_within_0.05_eV_of_the_lowest_in_every_method": true, "energy_of_each_added_molecule_eV": {"from 3.54 to 4.04 per nm²": {"rev-vdW-DF2": -3.2, "r²SCAN+rVV10": -3.8, "optB88-vdW": -3.6, "BEEF-vdW": -1.7}, "from 4.04 to 4.72 per nm²": {"rev-vdW-DF2": -3.4, "r²SCAN+rVV10": -3.5, "optB88-vdW": -3.7, "BEEF-vdW": -3.2}}, "note": "An added molecule's energy is a small difference between two layers, which magnifies their errors several times."}, "structure_of_one_layer": {"molecules_per_nm²": 4.72, "cell_Å": [[0.913, 5.162, 0.0], [-3.65, 2.581, 0.0], [0.0, 0.0, 42.0]], "atoms_Å": ["W -2.74 3.87 1.00 held", "W -1.83 5.16 3.24 held", "W -1.84 1.28 5.47", "W -0.93 2.58 7.68", "W 0.00 3.87 1.00 held", "W 0.00 0.00 3.24 held", "W -2.74 3.88 5.48", "W -1.84 5.18 7.71", "W -1.83 1.29 1.00 held", "W -0.91 2.58 3.24 held", "W -0.00 3.87 5.49", "W -3.65 2.61 7.68", "S 0.34 3.59 9.49", "C 0.81 2.97 11.19", "C 2.11 3.54 11.73", "C 2.32 3.09 13.19", "C 3.61 3.60 13.83", "C 3.76 3.14 15.28", "C 5.03 3.64 15.96", "C 5.16 3.18 17.41", "C 6.43 3.69 18.11", "C 6.55 3.22 19.56", "C 7.80 3.74 20.27", "C 7.91 3.26 21.72", "C 9.16 3.80 22.42", "H 0.84 1.87 11.08", "H -0.04 3.23 11.83", "H 2.09 4.64 11.67", "H 2.96 3.21 11.09", "H 1.46 3.43 13.79", "H 2.30 1.98 13.23", "H 4.48 3.25 13.24", "H 3.63 4.70 13.79", "H 2.88 3.48 15.86", "H 3.73 2.03 15.32", "H 5.06 4.75 15.92", "H 5.92 3.30 15.39", "H 5.14 2.07 17.45", "H 4.27 3.51 17.98", "H 7.32 3.35 17.54", "H 6.44 4.79 18.07", "H 6.54 2.11 19.59", "H 5.65 3.54 20.12", "H 7.80 4.84 20.24", "H 8.70 3.42 19.70", "H 7.92 2.16 21.74", "H 7.01 3.57 22.27", "H 9.14 4.91 22.46", "H 10.08 3.51 21.89", "H 9.23 3.44 23.46"]}, "run_times": ["rev-vdW-DF2 relaxation of a molecule in VASP, with the learned potential PET-MAD-S choosing the steps, 2 runs (39 atoms): 254 to 431 s each on 32 vCPUs (AMD EPYC).", "single points of a molecule in VASP, in rev-vdW-DF2, optB88-vdW, BEEF-vdW (39 atoms): 370 s on 32 vCPUs (AMD EPYC).", "single points of a molecule in VASP, in r²SCAN+rVV10 (39 atoms): 375 s on 32 vCPUs (AMD EPYC).", "rev-vdW-DF2 relaxation of a molecule in VASP, with the learned potential PET-MAD-S choosing the steps (2 atoms): 160 s on 8 vCPUs (AMD EPYC).", "single points of a molecule in VASP, in rev-vdW-DF2, optB88-vdW, BEEF-vdW (2 atoms): 206 s on 8 vCPUs (AMD EPYC).", "single points of a molecule in VASP, in r²SCAN+rVV10 (2 atoms): 183 s on 8 vCPUs (AMD EPYC).", "search over packings with the learned potential PET-MAD-S and D3, 2 runs (50 to 54 atoms): 248 to 333 s each on 16 vCPUs (AMD EPYC).", "rev-vdW-DF2 relaxation in VASP, with the learned potential PET-MAD-S choosing the steps, 13 runs (12 to 50 atoms): 719 to 4,088 s each on 16 vCPUs (AMD EPYC, Intel Xeon).", "single points in VASP, in rev-vdW-DF2, optB88-vdW, BEEF-vdW, 8 runs (12 to 50 atoms): 2,171 to 5,491 s each on 16 vCPUs (AMD EPYC).", "single points in VASP, in r²SCAN+rVV10, 6 runs (12 to 104 atoms): 2,602 to 13,074 s each on 32 vCPUs (AMD EPYC, Intel Xeon).", "single points in VASP, in rev-vdW-DF2, with spin (50 atoms): 910 s on 16 vCPUs (AMD EPYC).", "search over packings with the learned potential PET-MAD-S and D3 (104 atoms): 512 s on 32 vCPUs (AMD EPYC).", "rev-vdW-DF2 relaxation in VASP, with the learned potential PET-MAD-S choosing the steps, 7 runs (54 to 104 atoms): 1,063 to 13,086 s each on 32 vCPUs (AMD EPYC).", "single points in VASP, in rev-vdW-DF2, optB88-vdW, BEEF-vdW, 6 runs (54 to 104 atoms): 1,573 to 5,411 s each on 32 vCPUs (AMD EPYC).", "single points in VASP, in rev-vdW-DF2, with spin, 2 runs (54 to 104 atoms): 582 to 2,125 s each on 32 vCPUs (AMD EPYC, Intel Xeon)."]}